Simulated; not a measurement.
{"property": "nucleation of a metal on a surface: a small cluster, flat against heaped", "metal": "Nb", "atoms": 5, "substrate": "bare rutile TiO₂(110)", "series": ["Nb clusters on bare rutile TiO₂(110), by the number of atoms", "Clusters of 5 atoms on bare rutile TiO₂(110), by the metal", "Clusters of 5 Nb atoms, by the substrate"], "slab": "The slab was cut from the bulk crystal, with 3 trilayers, of which the lowest is held. Its back has split water, which stands in for the crystal below. Its cell has 126 atoms. Binding on this face swings with the number of layers. The slab's highest filled level lies in its lower half, about 0.3 eV inside the upper half's gap.", "method": "Plane-wave PAW DFT, with a dipole correction, a 2×2 k-mesh and 0.03 eV of Gaussian smearing, from which the energies are extrapolated to none. r²SCAN+rVV10 (cutoff 570 eV) chose the structures. PBEsol (510 eV) and rev-vdW-DF2 (510 eV) relaxed those again wherever they give a value, with no wider search. All are on r²SCAN+rVV10's lattice. In the DFT code each final energy had a search for lower electronic states with collinear spins, which doesn't try every magnetic order. There is no spin–orbit, zero-point or thermal term, and no vibrations were calculated. The free atom is in each method's lowest state, which needn't be the real atom's.", "search": "The learned potentials PET-MAD-S v1.6.0 and PET-OMat-S v1.0.0 (with D3) and a third one relaxed 470 random, grown and altered starts, and any that split or came within 4.3 Å of its periodic image was dropped. r²SCAN+rVV10 at 450 eV on a 1×1 k-mesh shifted off Γ began to relax 19 of their low structures, and went on with 8, of which 4 had the full settings. A potential also chose some of the relaxations' steps, but every structure here ends on DFT's own forces (at most 0.06 eV/Å, or 0.08 in the other relaxed methods).", "definitions": "A cluster is heaped if an atom sits on top of others, or stands over 1.2 Å above one and clearly further from the slab, so an upright one counts. Any other is called flat, and can be tilted, puckered or even three-dimensional. Either may be a saddle. One under which a bond of the slab has parted counts apart, as reacted. Reactions, alloying and defects weren't searched for. But for their difference, the energies are of the lower of flat and heaped, and a positive binding is a gain.", "known_errors": "This method missed our own marks against measurements. In r²SCAN+rVV10, dimers' binding on metals had a median error of 47% (0.09 eV; always guessing the measured median gives 34%), too strong in 6 of 14, with the right sign in 10 of 11 changes over 0.1 eV. Lone atoms' binding, nearly all on metals, had a median error of 26% (0.53 eV; always guessing the measured median gives 15%), too strong in 21 of 26, with the right sign in 48 of 62 changes over 0.1 eV. Whether the flat cluster of six is the lower gave the observed wetting in 50 of 59 pairs, and wrongly said 'wets' in 9 and 'does not wet' in 0, while guessing that metals alone are wetted gets 50. No nitride, silica or passivated face was among these. A search of twice the effort from another seed, on 25 random pairs of this sort, ended over 0.1 eV lower for 8 of 129 structures and as much higher for 1 (by at most 1.2 eV, or 11% of that one's binding against free atoms). It found 6 forms that the first hadn't, and missed 3. With a denser mesh (and a metal one layer thicker) or a wider sheet, the binding per atom of 12 clusters of four against free atoms moved by at most 0.09 eV (2%). Heaped less flat moved by at most 0.11 eV (10% of its mean size), but for one case whose new search missed the lowest heap, by 2.0 eV.", "doubts": ["Some of these results are doubtful; see the notes after them."], "energies_eV": {"heaped less flat, for the whole cluster (positive if flat is lower)": {"r²SCAN+rVV10": -1.08, "PBEsol": -0.99, "rev-vdW-DF2": -1.09}, "binding per atom, against lone adatoms": {"r²SCAN+rVV10": 0.81}, "binding of the last atom, against a lone adatom": {"r²SCAN+rVV10": 0.66}, "energy per atom over the bulk metal": {"r²SCAN+rVV10": 1.23, "PBEsol": 1.27, "rev-vdW-DF2": 1.22}, "binding per atom, against free atoms": {"r²SCAN+rVV10": 5.53, "PBEsol": 6.43, "rev-vdW-DF2": 6.12}, "binding against two clusters, of 3 and 2 atoms": {"r²SCAN+rVV10": 2.11, "PBEsol": 2.29, "rev-vdW-DF2": 2.33}}, "agreement_on_the_sign": {"heaped less flat, for the whole cluster (positive if flat is lower)": "all 3 methods agree"}, "reacted_over_the_lowest_intact_in_r²SCAN+rVV10_eV": -1.01, "structures_in_r²SCAN+rVV10": {"surface_cell_ang": [[10.97, 0.0], [3.31, 10.46]], "flat": {"shape": "planar", "raised_atoms": 0, "distances_between_neighbours_ang": [2.54, 2.7, 2.72, 2.74, 2.74, 3.48], "each_atom's_nearest_in_the_slab_ang": ["O 2.08, O 2.16", "O 2.06, O 2.14", "O 2.04, O 2.18, O 2.23", "O 2.05, O 2.21, O 2.26", "O 2.04, O 2.19, O 2.34"], "heights_over_the_clean_slab's_highest_atom_but_H_ang": [0.73, 1.02, 0.66, 0.69, 0.71], "largest_move_of_a_slab_atom_but_H_ang": 0.38, "bader_charge_e": 3.96, "atoms'_Hirshfeld_moments_muB": [0.0, 1.7, 1.0, -0.3, 0.6], "moment_of_the_cell_muB": 1.2, "work_function_eV": 3.72, "binding_within_the_cluster_lifted_off_and_frozen_eV": 10.59, "binding_of_that_frozen_cluster_to_the_slab_eV": 16.01, "distance_to_its_periodic_image_ang": 5.5, "atoms_from_its_middle_ang": ["Nb 0.25 -1.17 -0.03", "Nb -1.85 -2.56 0.26", "Nb 2.48 0.39 -0.10", "Nb -1.54 0.89 -0.08", "Nb 0.66 2.45 -0.05"], "nearest_slab_atoms_ang": ["O 0.84 2.56 -2.08", "O 2.41 0.45 -2.14", "O -1.57 0.80 -2.12", "O -0.21 -3.45 -0.62", "O 0.00 -1.33 -2.09", "O -2.57 -3.14 -1.68", "O 2.23 -1.74 -0.72", "O 4.51 -0.14 -0.70", "O -1.35 2.99 -0.72", "O -3.67 1.33 -0.72", "O 0.89 4.70 -0.66", "Ti -2.01 -1.14 -2.02", "Ti 0.43 0.62 -2.04", "Ti 3.58 -1.24 -2.13", "Ti 2.89 2.40 -2.06", "Ti -0.44 4.18 -2.04", "Ti -2.83 2.39 -2.16", "Ti 1.11 -3.00 -2.11", "Ti -1.32 -4.76 -1.84", "O -3.99 -1.07 -1.81"]}, "heaped": {"shape": "three-dimensional", "raised_atoms": 1, "distances_between_neighbours_ang": [2.71, 2.71, 2.72, 2.72, 2.75, 2.75, 2.76, 2.76], "each_atom's_nearest_in_the_slab_ang": ["O 2.06, O 2.20, O 2.35", "Ti 3.98", "O 2.05, O 2.20, O 2.35", "O 2.05, O 2.20, O 2.34", "O 2.06, O 2.20, O 2.36"], "heights_over_the_clean_slab's_highest_atom_but_H_ang": [0.73, 2.71, 0.73, 0.73, 0.73], "largest_move_of_a_slab_atom_but_H_ang": 0.31, "bader_charge_e": 3.32, "atoms'_Hirshfeld_moments_muB": [0.1, -1.1, -0.1, -0.2, 0.2], "moment_of_the_cell_muB": 0.1, "work_function_eV": 3.49, "binding_within_the_cluster_lifted_off_and_frozen_eV": 14.33, "binding_of_that_frozen_cluster_to_the_slab_eV": 13.34, "distance_to_its_periodic_image_ang": 7.2, "atoms_from_its_middle_ang": ["Nb 1.90 -0.29 -0.40", "Nb 0.01 -0.01 1.58", "Nb -1.90 0.30 -0.39", "Nb -0.29 -1.90 -0.40", "Nb 0.29 1.90 -0.39"], "nearest_slab_atoms_ang": ["O -1.99 0.16 -2.44", "O -0.46 -1.94 -2.44", "O 0.47 1.96 -2.44", "O 2.00 -0.14 -2.44", "O 1.74 -2.37 -1.11", "O -1.74 2.38 -1.11", "O -0.49 -4.13 -1.06", "O -4.10 0.79 -1.06", "O 4.10 -0.74 -1.07", "O 0.53 4.14 -1.07", "Ti 0.00 0.00 -2.39", "Ti 0.77 -3.58 -2.46", "Ti -3.19 1.82 -2.46", "Ti 3.20 -1.79 -2.48", "Ti -0.74 3.60 -2.48", "Ti 2.49 1.83 -2.47", "Ti -2.50 -1.82 -2.47"]}, "reacted": {"shape": "three-dimensional", "distances_between_neighbours_ang": [2.59, 2.6, 2.82, 2.9, 2.9, 2.97, 3.04, 3.04], "each_atom's_nearest_in_the_slab_ang": ["O 2.10, O 2.15, O 2.29", "O 2.01, O 2.06, O 2.09", "O 2.00, O 2.06, O 2.09", "O 2.10, O 2.15, O 2.30", "O 2.00"], "heights_over_the_clean_slab's_highest_atom_but_H_ang": [0.76, 0.68, 0.68, 0.77, 2.64], "slab_bonds_parted": {"O–Ti": 2}, "largest_move_of_a_slab_atom_but_H_ang": 2.57, "bader_charge_e": 4.2, "atoms'_Hirshfeld_moments_muB": [0.5, 0.0, 0.0, -0.5, 0.0], "moment_of_the_cell_muB": 1.5, "work_function_eV": 3.37, "distance_to_its_periodic_image_ang": 6.9, "atoms_from_its_middle_ang": ["Nb 1.96 -0.28 -0.34", "Nb -2.09 0.34 -0.42", "Nb 0.30 2.10 -0.43", "Nb -0.32 -1.95 -0.34", "Nb 0.16 -0.22 1.53"], "nearest_slab_atoms_ang": ["O -0.96 1.31 0.92", "O 0.50 1.99 -2.47", "O -2.06 0.11 -2.47", "O 0.52 4.09 -1.02", "O -4.06 0.70 -1.01", "O 1.98 -0.14 -2.44", "O -0.47 -1.93 -2.44", "O 1.68 -2.30 -1.03", "O 4.09 -0.80 -1.02", "O -0.51 -4.13 -1.02", "Ti -0.04 0.05 -2.31", "Ti -3.26 1.70 -2.62", "Ti -0.65 3.62 -2.62", "Ti 0.74 -3.59 -2.46", "Ti 3.19 -1.80 -2.46", "Ti -2.46 -1.87 -2.49", "Ti 2.52 1.79 -2.50"]}}, "lone_adatom": {"binding_against_the_free_atom_eV": {"r²SCAN+rVV10": 4.73}, "in_r²SCAN+rVV10": {"each_atom's_nearest_in_the_slab_ang": ["O 1.86, O 1.86, O 2.04"], "heights_over_the_clean_slab's_highest_atom_but_H_ang": [0.71], "largest_move_of_a_slab_atom_but_H_ang": 0.56, "bader_charge_e": 1.68, "atoms'_Hirshfeld_moments_muB": [0.8], "moment_of_the_cell_muB": 1.6, "work_function_eV": 4.21}}, "free_atom's_unpaired_electrons": {"r²SCAN+rVV10": 5.0, "PBEsol": 5.0, "rev-vdW-DF2": 5.0, "HSE06+D3(BJ)": 5.0}, "bulk_metal_cohesive_energy_eV": {"r²SCAN+rVV10": 6.76, "PBEsol": 7.7, "rev-vdW-DF2": 7.34}, "clean_slab_in_r²SCAN+rVV10": {"band_edges_from_the_vacuum_on_a_2x2_mesh_through_Gamma_eV": [-7.53, -5.3]}, "other_runs": "Those of the lone adatom, the clean slab and the other references are in this pair's record of two atoms, and each smaller cluster's in its own.", "notes_on_the_results": {"doubts": ["With 1, 2, 3, 4 and 5 Nb a reacted structure lies lower in r²SCAN+rVV10, so the intact ones that the energies use are only metastable.", "The program questioned the state or energy of the lone adatom in HSE06+D3(BJ) (changed_filling, excitonic_instability), the flat cluster of 4 in HSE06+D3(BJ) (excitonic_instability), the heaped cluster of 4 in HSE06+D3(BJ) (excitonic_instability), the free atom in PBEsol (fractionally_occupied_shell) and the free atom in rev-vdW-DF2 (fractionally_occupied_shell)."]}, "run_times": ["relaxations with a learned potential, and not DFT, 5 runs (131 atoms): 1 to 43 s each on one shared H100.", "search for a cluster's structures on the learned potential PET-MAD-S v1.6.0 (131 atoms): 1,119 s on 8 vCPUs (AMD EPYC).", "search for a cluster's structures on the learned potential PET-OMat-S v1.0.0 (131 atoms): 697 s on 8 vCPUs (Intel Xeon).", "r²SCAN+rVV10 points of a first look at a cluster, in the DFT code, 10 runs (131 atoms): 20 to 33 s each on one H100.", "r²SCAN+rVV10 points of a first look at a cluster (first steps chosen on PET-MAD-S v1.6.0, corrected to them), in the DFT code, 3 runs (131 atoms): 29 to 36 s each on one H100.", "r²SCAN+rVV10 points of a first look at a cluster (first steps chosen on PET-OMat-S v1.0.0, corrected to them), in the DFT code, 6 runs (131 atoms): 29 to 54 s each on one H100.", "r²SCAN+rVV10 points that relax a cluster (first steps chosen on PET-OMat-S v1.0.0, corrected to them), in the DFT code, 4 runs (131 atoms): 27 to 55 s each on one H100.", "r²SCAN+rVV10 points that relax a cluster (first steps chosen on PET-MAD-S v1.6.0, corrected to them), in the DFT code, 3 runs (131 atoms): 30 to 52 s each on one H100.", "r²SCAN+rVV10 points that relax a cluster, in the DFT code (131 atoms): 26 s on one H100.", "r²SCAN+rVV10 points that relax a cluster, with the search for lower states (first steps chosen on PET-OMat-S v1.0.0, corrected to them), in the DFT code, 2 runs (131 atoms): 78 to 141 s each on one H100.", "r²SCAN+rVV10 points that relax a cluster, with the search for lower states, in the DFT code (131 atoms): 82 s on one H100.", "r²SCAN+rVV10 points that relax a cluster, with the search for lower states (first steps chosen on PET-MAD-S v1.6.0, corrected to them), in the DFT code (131 atoms): 93 s on one H100.", "PBEsol points that relax a cluster, with the search for lower states (first steps chosen on PET-OMat-S v1.0.0, corrected to them), in the DFT code (131 atoms): 80 s on one H100.", "rev-vdW-DF2 points that relax a cluster, with the search for lower states (first steps chosen on PET-OMat-S v1.0.0, corrected to them), in the DFT code (131 atoms): 108 s on one H100.", "r²SCAN+rVV10 single points of a cluster lifted off its slab, with the search for lower states, in the DFT code, 2 runs (5 atoms): 25 to 44 s each on one H100.", "PBEsol points that relax a cluster, with the search for lower states, in the DFT code (131 atoms): 51 s on one H100.", "rev-vdW-DF2 points that relax a cluster, with the search for lower states, in the DFT code (131 atoms): 54 s on one H100."]}